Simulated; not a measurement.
{"material": "Pm-3m HoMg(110) on P6₃/mmc BaAgSb(0001)", "family": "metals on semiconductors and insulators", "design": {"substrate": "BaAgSb", "film": "HoMg", "fit": 1}, "method": "One abrupt interface between two stoichiometric slabs in vacuum, at 0 K, with the film strained to the substrate. Indices are on the axes of each space group's standard setting. Each crystal was relaxed beforehand in r²SCAN+rVV10 in VASP. The learned potential PET-MAD ranked its faces and endings, and with D3 chose the arrangement, and but for magnetic metals and some other magnets set the film's thinning and inner displacements and each slab's far face, which DFT holds as they are. r²SCAN+rVV10 in our DFT code (PAW, 480 eV, dipole correction) relaxed up to 6 Å on each side of the interface, and the same atoms of each slab alone, for up to three pairs of endings. The values are those of the pair with the highest work of separation less the cost of its two cuts, which is the potential's less what the bare slabs gain in DFT. Band edges are those of the unstrained bulk crystals in HSE06, plus any spin–orbit shift from r²SCAN in VASP, lined up by the atoms' potentials in each slab's middle, and followed to the interface along any field there.", "check_against_measurements": {"summary": "The barriers were compared with published measurements on 249 pairs, whatever face was measured and with a pair's two barriers related by its measured gap, and were 0.45 eV off for electrons and 0.53 for holes (root mean square), with the largest misses on wide gaps. Their differences between two substrates under one metal beat predicting none, though for electrons only narrowly without the gaps of over 5 eV, but those between two metals on one substrate didn't: they were 0.44 eV off against 0.38, though 70% of those measured at 0.2 eV or more had the right sign. The works were compared with those of 62 pairs, mostly from liquid drops on ceramics or glass and then raised by 28% (the median by which the solid metals' calculated surface energies exceed their liquids' measured surface tensions), and were 0.76 J/m² too high on average, most of all on nitrides, SiC and diamond, and their differences were worse than predicting none (1.04 against 0.54 J/m²). The dipole is unchecked. Where two metals' barriers were calculated to differ by 0.65 eV or more, the measured difference was typically a third of that, so a ranking of metals is the calculation's, and may not hold in real contacts. The 25 electron barriers that were calculated at 0.6 eV or less, with 1.5 eV or more for holes, were 0.5 eV too low on average. About a fifth of the library was added after this comparison: most of its magnets, ordered alloys and semimetals, every crystal of over 24 atoms, and those with Pr, Nd or a noble gas. Eleven electron barriers with those metals, seven of them Cr's, were then 0.77 eV off, or 0.43 without Cr on BN, which was 2.2 eV too low. Three more were stopped unfinished.", "properties": {"electron barrier": {"bar": "missed, with an error in a change of substrate of 0.63 eV, against a bar of 0.40 and 1.31 for predicting no change", "least_change_taken_as_resolved": "0.65 eV"}, "hole barrier": {"bar": "missed, with an error in a change of substrate of 0.80 eV, against a bar of 0.40 and 1.71 for predicting no change", "least_change_taken_as_resolved": "0.8 eV"}}, "failed": {"a barrier's change between two metals on one substrate": "an error of 0.44 eV, against a bar of 0.40 and 0.38 for predicting no change", "work of separation": "an error in a change of 1.04 J/m², against a bar of 0.45 and 0.54 for predicting no change"}}, "known_limit": "Against measurements of liquid metals on crystals with a gap, this method's works of separation did worse than predicting no change. They are those of ideal, clean faces, and can be many times the measured ones, above all on diamond, SiC and nitrides. Where our DFT code holds a lanthanide's 4f shell in the core, it uses pslibrary's PAW files with an added f projector. That projector was set by agreement with VASP, so a repeat in VASP isn't wholly independent.", "warnings": ["The 4f electrons of Ho are held in the core, as for a trivalent atom, by pslibrary's PAW files with an added f projector that was set by agreement with VASP.", "Nothing tests how far the two crystals would react in time, or whether this interface could be grown. Other faces, endings or oxygen contents can give very different values."], "caution": "Some of these results are doubtful; see the notes after them.", "substrate": {"formula": "BaAgSb", "space_group": "P6_3/mmc", "lattice_lengths_A": [4.844, 4.844, 9.208], "face": "(0001)", "cells_in_the_ending": 2, "outer_planes_before_relaxing": "Ba, Ag₂Sb₂ at 2.3 Å", "on_the_relaxed_bare_face": "each element's outermost atom lies at a depth of 0.0 Å for Ba, 1.7 Å for Sb and 1.8 Å for Ag", "hse06_gap_eV": 0.35, "r2scan_rvv10_gap_without_spin_orbit_coupling_eV": 0.26, "spin_orbit_coupling_included": true, "bare_ionisation_energy_eV": 1.11, "bare_electron_affinity_eV": 0.76}, "film": {"formula": "HoMg", "space_group": "Pm-3m", "lattice_lengths_A": [3.764, 3.764, 3.764], "face": "(110)", "cells_in_the_ending": 1, "outer_planes_before_relaxing": "HoMg, HoMg at 2.7 Å", "on_the_relaxed_bare_face": "each element's outermost atom lies at a depth of 0.0 Å for Mg and 0.3 Å for Ho", "note": "The lattice lengths are the unstrained crystal's, and the bare levels the strained film's.", "bare_work_function_eV": 3.76}, "fit": "8 cells of HoMg(110) on 8 of BaAgSb(0001), with [1-11] along [41-50], in 162.6 Å² and 200 atoms; the film is strained by +3.5% and −2.0% in the plane and −0.1% along its normal", "values": {"electron_barrier_eV": 0.74, "hole_barrier_eV": -0.39, "work_of_separation_J_per_m2": 0.49, "shortest_distance_across_A": 3.54, "interface_dipole_eV": 2.26}, "standard_errors": {"electron_barrier_eV": 0.39, "hole_barrier_eV": 0.39, "interface_dipole_eV": 0.39}, "definitions": {"electron_barrier_eV": "The substrate's conduction edge less the Fermi level.", "hole_barrier_eV": "The Fermi level less the substrate's valence edge.", "work_of_separation_J_per_m2": "The energy to part the interface into two relaxed slabs, with the film still strained.", "shortest_distance_across_A": "The shortest distance between an atom of the substrate and one of the film.", "interface_dipole_eV": "How far joining raises the film's levels against the substrate's, from where a common vacuum level puts them.", "standard_errors": "Rough allowances for tied endings, a field in a slab, charge in r²SCAN's bands or a semimetal's gap on the k-mesh. They aren't statistical, and leave out the method's own error."}, "search": ["the learned potential PET-MAD, with D3's dispersion, relaxed 32 placings, and has a work of separation of 0.47 J/m² for this one", "BaAgSb(0001) is made neutral by a partly filled outer plane, and ends, before relaxing and in 2 cells of its face, in Ba, Ag₂Sb₂ at 2.3 Å", "HoMg ends, before relaxing and in one cell of its face, in HoMg, HoMg at 2.7 Å", "the potential has no spin, and was given Y in place of Ho"], "other_endings": [], "bonding": "shortest distance across 3.54 Å (Mg–Ba, the film's atom first); contacts within 1.17 times their covalent radii and 0.7 Å of both atoms' shortest: Mg–Ba 3.1 per nm² at 3.54–4.05 Å, Ho–Ba 1.8 per nm² at 3.69–4.17 Å", "structure": {"cell_A": [[-12.11, 4.195, 0.0], [-2.422, -12.585, 0.0], [0.0, 0.0, 50.4]], "symbols": "Ba Ag Sb Ag Sb Ba Ba Ag Sb Ag Sb Ba Ba Ag Sb Ag Sb Ba Ba Ag Sb Ag Sb Ba Ba Ag Sb Ag Sb Ba Ba Ag Sb Ag Sb Ba Ba Ag Sb Ag Sb Ba Ba Ag Sb Ag Sb Ba Ba Ag Sb Ag Sb Ba Ba Ag Sb Ag Sb Ba Ba Ag Sb Ag Sb Ba Ba Ag Sb Ag Sb Ba Ba Ag Sb Ag Sb Ba Ba Ag Sb Ag Sb Ba Ba Ag Sb Ag Sb Ba Ba Ag Sb Ag Sb Ba Ba Ag Sb Ag Sb Ba Ba Ag Sb Ag Sb Ba Ba Ag Sb Ag Sb Ba Ba Ag Sb Ag Sb Ba Ho Mg Ho Mg Ho Mg Ho Mg Ho Mg Ho Mg Ho Mg Ho Mg Ho Mg Ho Mg Ho Mg Ho Mg Ho Mg Ho Mg Ho Mg Ho Mg Ho Mg Ho Mg Ho Mg Ho Mg Ho Mg Ho Mg Ho Mg Ho Mg Ho Mg Ho Mg Ho Mg Ho Mg Ho Mg Ho Mg Ho Mg Ho Mg Ho Mg Ho Mg Ho Mg Ho Mg Ho Mg Ho Mg Ho Mg Ho Mg", "substrate_atoms": 120, "positions_from_the_learned_potential_A": [[-4.96, -8.46, 6.99], [-7.31, -7.02, 9.05], [-9.68, -5.59, 9.01], [-7.2, 1.44, 8.81], [-9.69, 2.8, 8.77], [-4.82, -8.38, 11.23], [-9.72, -8.4, 11.18], [-9.69, -5.59, 13.52], [-7.27, -6.99, 13.52], [-9.69, 2.8, 13.52], [-7.27, 1.4, 13.52], [-4.84, -8.39, 15.82], [-9.69, -8.39, 15.82], [-7.27, -6.99, 18.12], [-9.69, -5.59, 18.12], [-7.27, 1.4, 18.12], [-9.69, 2.8, 18.12], [-4.84, -8.39, 20.43], [-9.69, -8.39, 20.43], [-9.69, -5.59, 22.73], [-7.27, -6.99, 22.73], [-9.69, 2.8, 22.73], [-7.27, 1.4, 22.73], [-4.87, -8.37, 25.13], [-9.67, -8.37, 25.04], [-7.21, -6.95, 27.48], [-9.69, -5.59, 27.44], [-7.29, 1.37, 27.21], [-9.67, 2.8, 27.19], [-9.78, -8.47, 29.37], [-0.12, -0.07, 6.99], [-4.89, -11.21, 9.05], [-7.26, -9.78, 9.01], [-4.78, -2.76, 8.81], [-7.26, -1.4, 8.77], [-14.51, -8.38, 11.23], [-4.87, -0.01, 11.18], [-7.27, -9.79, 13.52], [-4.84, -11.19, 13.52], [-7.27, -1.4, 13.52], [-4.84, -2.8, 13.52], [0.0, 0.0, 15.82], [-4.84, -0.0, 15.82], [-4.84, -11.19, 18.12], [-7.27, -9.79, 18.12], [-4.84, -2.8, 18.12], [-7.27, -1.4, 18.12], [0.0, 0.0, 20.43], [-4.84, -0.0, 20.43], [-7.27, -9.79, 22.73], [-4.84, -11.19, 22.73], [-7.27, -1.4, 22.73], [-4.84, -2.8, 22.73], [-0.02, -0.0, 25.1], [-4.82, 0.01, 25.04], [-4.81, -11.15, 27.43], [-7.27, -9.78, 27.34], [-4.88, -2.81, 27.28], [-7.25, -1.39, 27.22], [-4.88, 0.0, 29.37], [-7.38, -4.26, 6.99], [-9.73, -2.82, 9.05], [-12.1, -1.39, 9.01], [-12.05, -6.95, 8.81], [-2.42, -9.79, 8.77], [-7.24, -4.18, 11.23], [-12.14, -4.21, 11.18], [-12.11, -1.4, 13.52], [-9.69, -2.8, 13.52], [-2.42, -9.79, 13.52], [-12.11, -6.99, 13.52], [-7.27, -4.2, 15.82], [-12.11, -4.2, 15.82], [-9.69, -2.8, 18.12], [-12.11, -1.4, 18.12], [-12.11, -6.99, 18.12], [-2.42, -9.79, 18.12], [-7.27, -4.2, 20.43], [-12.11, -4.2, 20.43], [-12.11, -1.4, 22.73], [-9.69, -2.8, 22.73], [-2.42, -9.79, 22.73], [-12.11, -6.99, 22.73], [-7.28, -4.22, 25.14], [-12.1, -4.17, 25.07], [-9.63, -2.77, 27.47], [-12.1, -1.39, 27.43], [-12.15, -7.02, 27.24], [-2.44, -9.79, 27.28], [-12.25, -4.27, 29.38], [-9.81, -0.07, 6.99], [-12.16, 1.37, 9.05], [-2.41, -1.39, 9.01], [-2.36, -6.95, 8.81], [-4.84, -5.59, 8.77], [-9.67, 0.01, 11.23], [-2.45, -4.21, 11.18], [-2.42, -1.4, 13.52], [-12.11, 1.4, 13.52], [-4.84, -5.59, 13.52], [-2.42, -6.99, 13.52], [-9.69, -0.0, 15.82], [-2.42, -4.2, 15.82], [-12.11, 1.4, 18.12], [-2.42, -1.4, 18.12], [-2.42, -6.99, 18.12], [-4.84, -5.59, 18.12], [-9.69, -0.0, 20.43], [-2.42, -4.2, 20.43], [-2.42, -1.4, 22.73], [-12.11, 1.4, 22.73], [-4.84, -5.59, 22.73], [-2.42, -6.99, 22.73], [-9.72, -0.03, 25.11], [-2.41, -4.19, 25.08], [-12.04, 1.44, 27.43], [-2.42, -1.38, 27.33], [-2.46, -7.0, 27.31], [-4.83, -5.58, 27.43], [-2.41, -4.12, 29.41], [-9.29, -9.13, 43.25], [-6.26, -10.18, 43.41], [-6.71, -8.34, 40.74], [-6.4, 1.62, 40.64], [-9.28, -9.13, 38.01], [-6.26, -10.18, 38.01], [-6.68, -8.33, 35.26], [-6.42, 1.61, 35.49], [-9.32, -9.18, 32.99], [-6.33, -10.15, 32.48], [-4.14, -7.56, 43.25], [-13.22, -4.41, 43.41], [-1.56, -6.77, 40.74], [-3.68, -9.39, 40.64], [-4.14, -7.56, 38.01], [-13.22, -4.41, 38.01], [-1.58, -6.78, 35.39], [-3.64, -9.4, 35.26], [-4.13, -7.53, 32.58], [-13.23, -4.41, 32.82], [-5.96, -0.21, 43.25], [-2.93, -1.26, 43.41], [-3.38, 0.57, 40.74], [-5.5, -2.05, 40.64], [-5.95, -0.21, 38.01], [-2.93, -1.26, 38.01], [-3.37, 0.6, 35.25], [-5.51, -2.09, 35.4], [-5.98, -0.22, 32.96], [-2.97, -1.33, 32.54], [-3.23, -11.23, 43.25], [-12.31, -8.08, 43.41], [-12.77, -6.25, 40.74], [-0.35, -0.48, 40.64], [-3.23, -11.23, 38.01], [-12.31, -8.08, 38.01], [-12.77, -6.31, 35.33], [-0.37, -0.44, 35.3], [-3.26, -11.23, 32.55], [-12.27, -8.02, 32.54], [-10.2, -5.46, 43.25], [-7.17, -6.5, 43.41], [-7.62, -4.67, 40.74], [-9.73, -7.29, 40.64], [-10.19, -5.46, 38.01], [-7.16, -6.51, 38.01], [-7.62, -4.67, 35.21], [-9.73, -7.27, 35.42], [-10.17, -5.47, 32.76], [-7.22, -6.63, 32.5], [-5.05, -3.89, 43.25], [-2.02, -4.93, 43.41], [-2.47, -3.1, 40.74], [-4.59, -5.72, 40.64], [-5.04, -3.89, 38.01], [-2.02, -4.93, 38.01], [-2.49, -3.04, 35.32], [-4.56, -5.71, 35.3], [-5.12, -3.9, 32.69], [-2.06, -4.95, 32.83], [-12.01, 1.88, 43.25], [-8.98, 0.84, 43.41], [-9.44, 2.67, 40.74], [-11.55, 0.05, 40.64], [-12.01, 1.88, 38.01], [-8.98, 0.83, 38.01], [-9.47, 2.64, 35.27], [-11.61, 0.04, 35.34], [-12.0, 1.9, 32.7], [-8.95, 0.83, 32.49], [-11.1, -1.79, 43.25], [-8.08, -2.83, 43.41], [-8.53, -1.0, 40.74], [-10.64, -3.62, 40.64], [-11.1, -1.79, 38.01], [-8.07, -2.84, 38.01], [-8.58, -1.0, 35.25], [-10.68, -3.64, 35.35], [-11.16, -1.77, 32.71], [-8.13, -2.78, 32.51]], "relaxed_positions_A": [[-4.96, -8.46, 6.99], [-7.31, -7.02, 9.05], [-9.68, -5.59, 9.01], [-7.2, 1.44, 8.81], [-9.69, 2.8, 8.77], [-4.82, -8.38, 11.23], [-9.72, -8.4, 11.18], [-9.69, -5.59, 13.52], [-7.27, -6.99, 13.52], [-9.69, 2.8, 13.52], [-7.27, 1.4, 13.52], [-4.84, -8.39, 15.82], [-9.69, -8.39, 15.82], [-7.27, -6.99, 18.12], [-9.69, -5.59, 18.12], [-7.27, 1.4, 18.12], [-9.69, 2.8, 18.12], [-4.84, -8.39, 20.43], [-9.69, -8.39, 20.43], [-9.69, -5.59, 22.73], [-7.27, -6.99, 22.73], [-9.69, 2.8, 22.73], [-7.27, 1.4, 22.73], [-4.86, -8.38, 25.11], [-9.67, -8.38, 25.03], [-7.24, -6.98, 27.48], [-9.68, -5.6, 27.43], [-7.31, 1.37, 27.24], [-9.69, 2.79, 27.25], [-9.75, -8.51, 29.41], [-0.12, -0.07, 6.99], [-4.89, -11.21, 9.05], [-7.26, -9.78, 9.01], [-4.78, -2.76, 8.81], [-7.26, -1.4, 8.77], [-14.51, -8.38, 11.23], [-4.87, -0.01, 11.18], [-7.27, -9.79, 13.52], [-4.84, -11.19, 13.52], [-7.27, -1.4, 13.52], [-4.84, -2.8, 13.52], [0.0, 0.0, 15.82], [-4.84, 0.0, 15.82], [-4.84, -11.19, 18.12], [-7.27, -9.79, 18.12], [-4.84, -2.8, 18.12], [-7.27, -1.4, 18.12], [0.0, 0.0, 20.43], [-4.84, 0.0, 20.43], [-7.27, -9.79, 22.73], [-4.84, -11.19, 22.73], [-7.27, -1.4, 22.73], [-4.84, -2.8, 22.73], [-0.02, -0.0, 25.08], [-4.83, 0.01, 25.01], [-4.83, -11.17, 27.42], [-7.26, -9.79, 27.33], [-4.88, -2.82, 27.29], [-7.27, -1.41, 27.27], [-4.91, -0.01, 29.39], [-7.38, -4.26, 6.99], [-9.73, -2.82, 9.05], [-12.1, -1.39, 9.01], [-12.05, -6.95, 8.81], [-2.42, -9.79, 8.77], [-7.24, -4.18, 11.23], [-12.14, -4.21, 11.18], [-12.11, -1.4, 13.52], [-9.69, -2.8, 13.52], [-2.42, -9.79, 13.52], [-12.11, -6.99, 13.52], [-7.27, -4.2, 15.82], [-12.11, -4.2, 15.82], [-9.69, -2.8, 18.12], [-12.11, -1.4, 18.12], [-12.11, -6.99, 18.12], [-2.42, -9.79, 18.12], [-7.27, -4.2, 20.43], [-12.11, -4.2, 20.43], [-12.11, -1.4, 22.73], [-9.69, -2.8, 22.73], [-2.42, -9.79, 22.73], [-12.11, -6.99, 22.73], [-7.28, -4.22, 25.12], [-12.09, -4.19, 25.04], [-9.65, -2.79, 27.48], [-12.09, -1.39, 27.41], [-12.15, -7.02, 27.28], [-2.44, -9.8, 27.31], [-12.21, -4.25, 29.38], [-9.81, -0.07, 6.99], [-12.16, 1.37, 9.05], [-2.41, -1.39, 9.01], [-2.36, -6.95, 8.81], [-4.84, -5.59, 8.77], [-9.67, 0.01, 11.23], [-2.45, -4.21, 11.18], [-2.42, -1.4, 13.52], [-12.11, 1.4, 13.52], [-4.84, -5.59, 13.52], [-2.42, -6.99, 13.52], [-9.69, 0.0, 15.82], [-2.42, -4.2, 15.82], [-12.11, 1.4, 18.12], [-2.42, -1.4, 18.12], [-2.42, -6.99, 18.12], [-4.84, -5.59, 18.12], [-9.69, 0.0, 20.43], [-2.42, -4.2, 20.43], [-2.42, -1.4, 22.73], [-12.11, 1.4, 22.73], [-4.84, -5.59, 22.73], [-2.42, -6.99, 22.73], [-9.71, -0.03, 25.08], [-2.42, -4.2, 25.04], [-12.08, 1.42, 27.41], [-2.41, -1.37, 27.34], [-2.46, -7.01, 27.32], [-4.85, -5.6, 27.44], [-2.43, -4.13, 29.4], [-9.3, -9.12, 43.2], [-6.27, -10.17, 43.37], [-6.72, -8.34, 40.69], [-6.41, 1.63, 40.59], [-9.29, -9.12, 37.96], [-6.26, -10.17, 37.96], [-6.69, -8.32, 35.19], [-6.41, 1.62, 35.48], [-9.3, -9.14, 33.02], [-6.34, -10.16, 32.46], [-4.15, -7.55, 43.2], [-13.23, -4.4, 43.37], [-1.57, -6.76, 40.69], [-3.69, -9.38, 40.59], [-4.14, -7.55, 37.96], [-13.23, -4.4, 37.96], [-1.57, -6.77, 35.38], [-3.64, -9.37, 35.28], [-4.12, -7.52, 32.66], [-13.23, -4.38, 32.81], [-5.96, -0.21, 43.2], [-2.94, -1.25, 43.37], [-3.39, 0.58, 40.69], [-5.5, -2.04, 40.59], [-5.96, -0.21, 37.96], [-2.93, -1.26, 37.96], [-3.38, 0.61, 35.2], [-5.51, -2.06, 35.41], [-5.95, -0.19, 32.98], [-2.97, -1.29, 32.55], [-3.24, -11.22, 43.2], [-12.32, -8.07, 43.37], [-12.77, -6.24, 40.69], [-0.36, -0.47, 40.59], [-3.24, -11.22, 37.96], [-12.32, -8.07, 37.96], [-12.76, -6.3, 35.29], [-0.37, -0.46, 35.31], [-3.24, -11.21, 32.65], [-12.26, -8.05, 32.52], [-10.2, -5.45, 43.2], [-7.18, -6.5, 43.37], [-7.63, -4.67, 40.69], [-9.74, -7.29, 40.59], [-10.2, -5.45, 37.96], [-7.17, -6.5, 37.96], [-7.62, -4.65, 35.12], [-9.73, -7.26, 35.43], [-10.21, -5.46, 32.84], [-7.23, -6.56, 32.45], [-5.06, -3.88, 43.2], [-2.03, -4.93, 43.37], [-2.48, -3.09, 40.69], [-4.6, -5.71, 40.59], [-5.05, -3.88, 37.96], [-2.03, -4.93, 37.96], [-2.49, -3.04, 35.29], [-4.57, -5.7, 35.32], [-5.05, -3.85, 32.77], [-2.03, -4.98, 32.81], [-12.02, 1.89, 43.2], [-8.99, 0.84, 43.37], [-9.44, 2.68, 40.69], [-11.56, 0.06, 40.59], [-12.02, 1.89, 37.96], [-8.99, 0.84, 37.96], [-9.46, 2.64, 35.19], [-11.61, 0.04, 35.36], [-12.01, 1.86, 32.75], [-8.9, 0.87, 32.36], [-11.11, -1.78, 43.2], [-8.08, -2.83, 43.37], [-8.54, -0.99, 40.69], [-10.65, -3.62, 40.59], [-11.11, -1.78, 37.96], [-8.08, -2.83, 37.96], [-8.57, -0.99, 35.13], [-10.68, -3.63, 35.38], [-11.14, -1.79, 32.79], [-8.1, -2.8, 32.37]], "largest_force_eV_per_A": 0.047}, "notes_on_the_results": {"warnings": ["BaAgSb's bare levels, and so the dipole, are those of its partly filled plane, and may be far from a real surface's. So may the line-up, where the crystals hardly bond.", "The Fermi level has reached r²SCAN's own valence band, whose carriers hold it back, so the barriers are less sure. The edges are read just behind the relaxed atoms.", "A negative barrier's size isn't reliable, since the edges were corrected after the charge had settled, and the k-mesh misses the band's extremum. It means that there is little or no barrier, and that the other is about the gap."]}, "run_times": ["structure search with the learned potential PET-MAD and D3 (200 atoms): 175 s on 16 vCPUs (AMD EPYC).", "r²SCAN+rVV10 potentials and edges of a bulk crystal in our DFT code (6 atoms): 6 s on 16 vCPUs (AMD EPYC).", "HSE06 band edges of a bulk crystal in our DFT code (6 atoms): 11 s on 16 vCPUs (AMD EPYC).", "r²SCAN+rVV10 relaxation of a slab in our DFT code, 3 runs (80 to 200 atoms): 348 to 1,876 s each on 16 vCPUs (AMD EPYC, Intel Xeon).", "r²SCAN+rVV10 single point of a slab in our DFT code (200 atoms): 944 s on 60 vCPUs (Intel Xeon).", "r²SCAN+rVV10 single point of a slab in our DFT code (120 atoms): 1,349 s on 60 vCPUs (AMD EPYC).", "r²SCAN+rVV10 single point of a slab in our DFT code (80 atoms): 210 s on 16 vCPUs (AMD EPYC)."]}